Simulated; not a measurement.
{"series": "Selective deposition: Ta(NtBu)(NMe₂)₃ [(tert-butylimido)tris(dimethylamido)tantalum] on a layer of each inhibitor on bare Mo(110)", "what_changes": "the inhibitor", "about": "These values are gathered from the members' own records, and the series may have further members that aren't given here. A pair of members is compared in the methods that have both. The methods disagree on it if two put it in opposite orders, each by more than any stated margin, and it's otherwise too close to tell if one is within that margin. Signs are counted likewise. A percentage is null where the mean size is within the margin. Agreement between methods doesn't show that they're right.", "quantities": [{"quantity": "the whole precursor's adsorption energy on the full layer, in eV", "methods_and_checks": ["Plane-wave PAW DFT on slabs in the DFT code. Learned potentials proposed the structures, r²SCAN+rVV10 converged them, and any other method is a single point on those. Energies have no zero-point terms. Each member has the fastest of its searched reactions, by transition-state theory at 250 °C and 10 Pa, so the sort can change along the series. A product can fall back until its by-product leaves, or until a further step uses it up, which is assumed to take a second. An H atom that splits off an arriving molecule on a metal is assumed not to return. The layer is one packing in a small periodic cell, on an ideal slab, and a missing molecule repeats in every cell. A real layer has a range of gaps, and boundaries and dirt, and can spread aside to make room. A co-reactant can also change it, as by hydrolysing a silane's remaining ligands. So these numbers don't say whether a real film grows. No barrier in a layer has been checked against a measurement. Forty cases on layers were searched again, from another seed and with twice the effort. In r²SCAN+rVV10, 76 bound states moved by 0.06 eV on average (5% of the binding), and three were lower by 0.2 to 0.9 eV. 126 reactions' tops moved by 0.15 eV (13% of their mean distance from the gas's level): 12 were lower by 0.2 to 1.3 eV, and 14 higher by 0.2 to 1.0. So the fastest rate at 250 °C moved over a hundredfold on 17 of 75 faces. Both searches share their potentials and their rules for sites, and can miss the same path. These are calculated steps on ideal slabs, and no forecast of whether or where a film grows, even where the methods agree. A rule that we built on such steps called 22 of 50 published cases of selective deposition rightly (44%), where always saying “no selectivity” gets 25."], "members": [{"member": "SiMe₃(NMe₂) [(dimethylamino)trimethylsilane]", "r²SCAN+rVV10": -0.67, "rev-vdW-DF2": -0.52, "optB88-vdW": -0.93}]}, {"quantity": "the energy of the fastest reaction's top on the full layer, from the reactants, in eV", "methods_and_checks": ["Plane-wave PAW DFT on slabs in the DFT code. Learned potentials proposed the structures, r²SCAN+rVV10 converged them, and any other method is a single point on those. Energies have no zero-point terms. Each member has the fastest of its searched reactions, by transition-state theory at 250 °C and 10 Pa, so the sort can change along the series. A product can fall back until its by-product leaves, or until a further step uses it up, which is assumed to take a second. An H atom that splits off an arriving molecule on a metal is assumed not to return. The layer is one packing in a small periodic cell, on an ideal slab, and a missing molecule repeats in every cell. A real layer has a range of gaps, and boundaries and dirt, and can spread aside to make room. A co-reactant can also change it, as by hydrolysing a silane's remaining ligands. So these numbers don't say whether a real film grows. No barrier in a layer has been checked against a measurement. Forty cases on layers were searched again, from another seed and with twice the effort. In r²SCAN+rVV10, 76 bound states moved by 0.06 eV on average (5% of the binding), and three were lower by 0.2 to 0.9 eV. 126 reactions' tops moved by 0.15 eV (13% of their mean distance from the gas's level): 12 were lower by 0.2 to 1.3 eV, and 14 higher by 0.2 to 1.0. So the fastest rate at 250 °C moved over a hundredfold on 17 of 75 faces. Both searches share their potentials and their rules for sites, and can miss the same path. These are calculated steps on ideal slabs, and no forecast of whether or where a film grows, even where the methods agree. A rule that we built on such steps called 22 of 50 published cases of selective deposition rightly (44%), where always saying “no selectivity” gets 25."], "members": [{"member": "SiMe₃(NMe₂) [(dimethylamino)trimethylsilane]", "note": "Ta(NtBu)(NMe₂)₃ → C₁₀H₂₆N₄Ta* + H*, by C–H scission. Its product has a TaC₁₀H₂₆N₄ with no bond to the face or the layer. Whether that would stay wasn't calculated.", "r²SCAN+rVV10": 0.59, "rev-vdW-DF2": 0.82, "optB88-vdW": 0.58}]}, {"quantity": "the whole precursor's adsorption energy on the layer with one molecule missing, in eV", "methods_and_checks": ["Plane-wave PAW DFT on slabs in the DFT code. Learned potentials proposed the structures, r²SCAN+rVV10 converged them, and any other method is a single point on those. Energies have no zero-point terms. Each member has the fastest of its searched reactions, by transition-state theory at 250 °C and 10 Pa, so the sort can change along the series. A product can fall back until its by-product leaves, or until a further step uses it up, which is assumed to take a second. An H atom that splits off an arriving molecule on a metal is assumed not to return. The layer is one packing in a small periodic cell, on an ideal slab, and a missing molecule repeats in every cell. A real layer has a range of gaps, and boundaries and dirt, and can spread aside to make room. A co-reactant can also change it, as by hydrolysing a silane's remaining ligands. So these numbers don't say whether a real film grows. No barrier in a layer has been checked against a measurement. Forty cases on layers were searched again, from another seed and with twice the effort. In r²SCAN+rVV10, 76 bound states moved by 0.06 eV on average (5% of the binding), and three were lower by 0.2 to 0.9 eV. 126 reactions' tops moved by 0.15 eV (13% of their mean distance from the gas's level): 12 were lower by 0.2 to 1.3 eV, and 14 higher by 0.2 to 1.0. So the fastest rate at 250 °C moved over a hundredfold on 17 of 75 faces. Both searches share their potentials and their rules for sites, and can miss the same path. These are calculated steps on ideal slabs, and no forecast of whether or where a film grows, even where the methods agree. A rule that we built on such steps called 22 of 50 published cases of selective deposition rightly (44%), where always saying “no selectivity” gets 25."], "members": [{"member": "SiMe₃(NMe₂) [(dimethylamino)trimethylsilane]", "r²SCAN+rVV10": -2.63, "rev-vdW-DF2": -2.24, "optB88-vdW": -2.48}]}, {"quantity": "the energy of the fastest reaction's top on the layer with one molecule missing, from the reactants, in eV", "methods_and_checks": ["Plane-wave PAW DFT on slabs in the DFT code. Learned potentials proposed the structures, r²SCAN+rVV10 converged them, and any other method is a single point on those. Energies have no zero-point terms. Each member has the fastest of its searched reactions, by transition-state theory at 250 °C and 10 Pa, so the sort can change along the series. A product can fall back until its by-product leaves, or until a further step uses it up, which is assumed to take a second. An H atom that splits off an arriving molecule on a metal is assumed not to return. The layer is one packing in a small periodic cell, on an ideal slab, and a missing molecule repeats in every cell. A real layer has a range of gaps, and boundaries and dirt, and can spread aside to make room. A co-reactant can also change it, as by hydrolysing a silane's remaining ligands. So these numbers don't say whether a real film grows. No barrier in a layer has been checked against a measurement. Forty cases on layers were searched again, from another seed and with twice the effort. In r²SCAN+rVV10, 76 bound states moved by 0.06 eV on average (5% of the binding), and three were lower by 0.2 to 0.9 eV. 126 reactions' tops moved by 0.15 eV (13% of their mean distance from the gas's level): 12 were lower by 0.2 to 1.3 eV, and 14 higher by 0.2 to 1.0. So the fastest rate at 250 °C moved over a hundredfold on 17 of 75 faces. Both searches share their potentials and their rules for sites, and can miss the same path. These are calculated steps on ideal slabs, and no forecast of whether or where a film grows, even where the methods agree. A rule that we built on such steps called 22 of 50 published cases of selective deposition rightly (44%), where always saying “no selectivity” gets 25."], "members": [{"member": "SiMe₃(NMe₂) [(dimethylamino)trimethylsilane]", "note": "Ta(NtBu)(NMe₂)₃ → Ta(NtBu)(NMe₂)₂* + NMe₂*.", "r²SCAN+rVV10": -1.81, "rev-vdW-DF2": -1.47, "optB88-vdW": -1.73}]}]}